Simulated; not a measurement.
{"material": "Pnnm CaCl₂(010) on F-43m ZrCoBi(100)", "family": "junctions of semiconductors and insulators", "design": {"substrate": "ZrCoBi", "film": "CaCl2", "fit": 1}, "method": "One abrupt interface between two stoichiometric slabs in vacuum, at 0 K, with the film strained to the substrate. Indices are on the axes of each space group's standard setting. Each crystal was relaxed beforehand in r²SCAN+rVV10 in VASP. The learned potential PET-MAD ranked its faces and endings, and with D3 chose the arrangement, and but for magnetic metals and some other magnets set the film's thinning and inner displacements and each slab's far face, which DFT holds as they are. r²SCAN+rVV10 in our DFT code (PAW, 480 eV, dipole correction) relaxed up to 6 Å on each side of the interface, and the same atoms of each slab alone, for up to three pairs of endings. The values are those of the pair with the highest work of separation less the cost of its two cuts, which is the potential's less what the bare slabs gain in DFT. Band edges are those of the unstrained bulk crystals in HSE06, plus any spin–orbit shift from r²SCAN in VASP, lined up by the atoms' potentials in each slab's middle, and followed to the interface along any field there.", "check_against_measurements": {"summary": "The valence offsets were compared with published measurements on 103 pairs, whatever face was measured, and the conduction offsets on 40, many of them derived from measured gaps. They were 0.91 and 0.93 eV off (root mean square). Half of the valence offsets were within 0.38 eV, but 19 missed by over 1 eV, and the worst by 3.9 eV. Sorted afterwards, those with a face that is said to be made neutral by a partly filled plane, or with a warning of a field, did no better than predicting no change, and those with a gap of over 6 eV were about 1.2 eV off. The work and the dipole are unchecked. About a fifth of the library was added after this comparison: most of its magnets, ordered alloys and semimetals, every crystal of over 24 atoms, and those with Pr, Nd or a noble gas.", "properties": {"valence offset": {"bar": "missed, with a mean error in a change of 0.92 eV, against a bar of 0.35 and 1.76 for predicting no change", "least_change_taken_as_resolved": "0.95 eV"}, "conduction offset": {"bar": "missed, with a mean error in a change of 0.70 eV, against a bar of 0.35 and 1.42 for predicting no change", "least_change_taken_as_resolved": "0.95 eV"}}}, "known_limit": "Our DFT code often warns that a k-mesh, which is shifted off Γ, lacks the crystal's symmetry. For 107 bulk crystals with that warning, the HSE06 gaps were within 0.1 eV of VASP's. Its effect on the slabs is untested.", "warnings": ["Nothing tests how far the two crystals would react in time, or whether this interface could be grown. Other faces, endings or oxygen contents can give very different values."], "caution": "Some of these results are doubtful; see the notes after them.", "substrate": {"formula": "ZrCoBi", "space_group": "F-43m", "lattice_lengths_A": [6.167, 6.167, 6.167], "face": "(100)", "cells_in_the_ending": 2, "outer_planes_before_relaxing": "Co, Zr₂Bi₂ at 1.5 Å", "on_the_relaxed_bare_face": "each element's outermost atom lies at a depth of 0.0 Å for Co, 1.0 Å for Bi and 1.3 Å for Zr", "hse06_gap_eV": 1.3, "r2scan_rvv10_gap_without_spin_orbit_coupling_eV": 1.14, "spin_orbit_coupling_included": true, "bare_ionisation_energy_eV": 4.37, "bare_electron_affinity_eV": 3.08}, "film": {"formula": "CaCl2", "space_group": "Pnnm", "lattice_lengths_A": [6.204, 6.471, 4.142], "face": "(010)", "cells_in_the_ending": 1, "outer_planes_before_relaxing": "Cl, Ca at 1.1 Å, Cl at 2.2 Å", "on_the_relaxed_bare_face": "each element's outermost atom lies at a depth of 0.0 Å for Cl and 1.3 Å for Ca", "note": "The lattice lengths are the unstrained crystal's, and the bare levels the strained film's.", "hse06_gap_eV": 7.04, "r2scan_rvv10_gap_without_spin_orbit_coupling_eV": 6.0, "spin_orbit_coupling_included": false, "bare_ionisation_energy_eV": 9.01, "bare_electron_affinity_eV": 1.96}, "fit": "3 cells of CaCl₂(010) on 4 of ZrCoBi(100), with [100] along [001], in 76.1 Å² and 150 atoms; the film is strained by −0.6% and −0.7% in the plane and +0.8% along its normal", "values": {"valence_offset_eV": -3.94, "conduction_offset_eV": 1.81, "work_of_separation_J_per_m2": 0.65, "shortest_distance_across_A": 2.28, "interface_dipole_eV": 0.7, "alignment": "straddling (type I), with the lower conduction edge in ZrCoBi and the higher valence edge in ZrCoBi"}, "standard_errors": {}, "definitions": {"valence_offset_eV": "The film's valence edge less the substrate's.", "conduction_offset_eV": "The film's conduction edge less the substrate's.", "work_of_separation_J_per_m2": "The energy to part the interface into two relaxed slabs, with the film still strained.", "shortest_distance_across_A": "The shortest distance between an atom of the substrate and one of the film.", "interface_dipole_eV": "How far joining raises the film's levels against the substrate's, from where a common vacuum level puts them."}, "search": ["the learned potential PET-MAD, with D3's dispersion, relaxed 32 placings, and has a work of separation of 0.63 J/m² for this one", "ZrCoBi(100) is made neutral by a partly filled outer plane, and ends, before relaxing and in 2 cells of its face, in Co, Zr₂Bi₂ at 1.5 Å", "CaCl₂ ends, before relaxing and in one cell of its face, in Cl, Ca at 1.1 Å, Cl at 2.2 Å"], "other_endings": [], "bonding": "shortest distance across 2.28 Å (Cl–Co, the film's atom first); contacts within 1.17 times their covalent radii and 0.7 Å of both atoms' shortest: Cl–Co 3.9 per nm² at 2.28–2.65 Å, Cl–Zr 2.6 per nm² at 2.66–2.76 Å, Ca–Co 2.6 per nm² at 2.87–2.90 Å, Ca–Bi 1.3 per nm² at 3.54 Å", "structure": {"cell_A": [[4.361, 4.361, 0.0], [-8.722, 8.722, 0.0], [0.0, 0.0, 57.6]], "symbols": "Co Zr Bi Zr Bi Co Co Zr Bi Zr Bi Co Co Zr Bi Zr Bi Co Co Zr Bi Zr Bi Co Co Zr Bi Zr Bi Co Co Zr Bi Zr Bi Co Co Zr Bi Zr Bi Co Co Zr Bi Zr Bi Co Co Zr Bi Zr Bi Co Co Zr Bi Zr Bi Co Co Zr Bi Zr Bi Co Co Zr Bi Zr Bi Co Co Zr Bi Zr Bi Co Co Zr Bi Zr Bi Co Co Zr Bi Zr Bi Co Co Zr Bi Zr Bi Co Cl Ca Cl Cl Ca Cl Cl Ca Cl Cl Ca Cl Cl Ca Cl Cl Ca Cl Cl Ca Cl Cl Ca Cl Cl Ca Cl Cl Ca Cl Cl Ca Cl Cl Ca Cl Cl Ca Cl Cl Ca Cl Cl Ca Cl Cl Ca Cl Cl Ca Cl Cl Ca Cl", "substrate_atoms": 96, "positions_from_the_learned_potential_A": [[0.0, 6.55, 6.88], [-6.34, 10.91, 8.22], [0.0, 4.16, 7.87], [1.98, 6.55, 8.22], [0.0, 0.21, 7.87], [-2.18, 4.37, 9.63], [2.19, 4.37, 9.63], [-4.36, 13.08, 11.08], [-2.18, 2.19, 11.19], [0.0, 4.37, 11.09], [-2.19, 6.55, 11.19], [-0.0, 6.54, 12.68], [0.0, 2.18, 12.68], [2.18, 2.18, 14.22], [-0.0, 4.36, 14.22], [-2.18, 2.18, 14.22], [0.0, 0.0, 14.22], [-2.18, 4.36, 15.77], [2.18, 4.36, 15.77], [-8.72, 8.72, 17.31], [-2.18, 2.18, 17.31], [0.0, 4.36, 17.31], [2.18, 2.18, 17.31], [0.0, 6.54, 18.85], [0.0, 2.18, 18.85], [2.18, 2.18, 20.39], [0.0, 4.36, 20.39], [-2.18, 2.18, 20.39], [0.0, 0.0, 20.39], [-2.18, 4.36, 21.93], [2.18, 4.36, 21.93], [-8.72, 8.72, 23.48], [-2.18, 2.18, 23.48], [0.0, 4.36, 23.48], [2.18, 2.18, 23.48], [0.0, 6.54, 25.02], [0.0, 2.18, 25.02], [2.17, 2.17, 26.6], [-0.0, 4.36, 26.52], [-2.18, 2.18, 26.59], [-4.36, 13.08, 26.53], [-2.16, 4.35, 28.06], [2.15, 4.35, 28.08], [-0.01, 0.06, 29.52], [2.04, 6.52, 29.75], [-0.0, 4.23, 29.55], [-6.42, 10.86, 29.75], [-0.01, 2.05, 30.84], [-4.36, 10.91, 6.88], [-1.97, 6.55, 8.22], [-4.36, 8.52, 7.87], [-2.38, 10.91, 8.22], [-4.36, 4.57, 7.87], [-6.54, 8.73, 9.63], [-2.18, 8.73, 9.63], [-0.0, 8.72, 11.08], [-6.54, 6.55, 11.19], [-4.36, 8.73, 11.09], [2.17, 2.18, 11.19], [-4.36, 10.9, 12.68], [-4.36, 6.54, 12.68], [-2.18, 6.54, 14.22], [-4.36, 8.72, 14.22], [-6.54, 6.54, 14.22], [-4.36, 4.36, 14.22], [-6.54, 8.72, 15.77], [-2.18, 8.72, 15.77], [-4.36, 4.36, 17.31], [-6.54, 6.54, 17.31], [-4.36, 8.72, 17.31], [-2.18, 6.54, 17.31], [-4.36, 10.9, 18.85], [-4.36, 6.54, 18.85], [-2.18, 6.54, 20.39], [-4.36, 8.72, 20.39], [-6.54, 6.54, 20.39], [-4.36, 4.36, 20.39], [-6.54, 8.72, 21.93], [-2.18, 8.72, 21.93], [-4.36, 4.36, 23.48], [-6.54, 6.54, 23.48], [-4.36, 8.72, 23.48], [-2.18, 6.54, 23.48], [-4.36, 10.9, 25.02], [-4.36, 6.54, 25.02], [-2.19, 6.55, 26.55], [-4.36, 8.73, 26.53], [-6.54, 6.54, 26.6], [-0.0, 8.72, 26.52], [-6.51, 8.69, 28.1], [-2.2, 8.75, 28.06], [-4.35, 4.47, 29.52], [-2.32, 10.85, 29.79], [-4.38, 8.56, 29.58], [-2.01, 6.56, 29.6], [-4.29, 6.37, 30.9], [-2.19, 9.13, 50.72], [-4.38, 9.84, 49.42], [-4.07, 7.25, 48.47], [-3.29, 10.93, 47.2], [-5.13, 6.18, 46.2], [-5.58, 8.65, 45.12], [-1.94, 9.37, 44.04], [-4.41, 9.82, 42.95], [-3.97, 7.35, 41.86], [-3.24, 10.98, 40.77], [-5.13, 6.18, 39.69], [-5.58, 8.65, 38.6], [-1.94, 9.37, 37.51], [-4.41, 9.85, 36.5], [-4.06, 7.32, 35.54], [-3.45, 11.11, 34.18], [-5.36, 5.95, 33.61], [-4.93, 8.51, 32.26], [-5.1, 12.03, 50.72], [1.43, 4.03, 49.42], [-6.97, 10.16, 48.47], [2.52, 5.11, 47.2], [-8.04, 9.09, 46.2], [0.24, 2.83, 45.12], [-4.85, 12.28, 44.04], [1.41, 4.0, 42.95], [-6.88, 10.26, 41.86], [2.57, 5.17, 40.77], [-8.04, 9.09, 39.69], [0.24, 2.83, 38.6], [-4.85, 12.28, 37.51], [1.42, 4.02, 36.44], [-6.84, 10.28, 35.34], [2.85, 5.11, 34.27], [-7.71, 9.25, 33.04], [0.15, 4.04, 32.19], [0.72, 6.22, 50.72], [-1.47, 6.94, 49.42], [-1.16, 4.34, 48.47], [-0.39, 8.02, 47.2], [-2.23, 3.27, 46.2], [-2.67, 5.74, 45.12], [0.97, 6.47, 44.04], [-1.5, 6.91, 42.95], [-1.06, 4.44, 41.86], [-0.33, 8.08, 40.77], [-2.23, 3.27, 39.69], [-2.67, 5.74, 38.6], [0.97, 6.47, 37.51], [-1.52, 6.83, 36.47], [-1.14, 4.31, 35.46], [-0.51, 7.68, 34.09], [-2.23, 3.11, 33.23], [-2.95, 5.65, 32.61]], "relaxed_positions_A": [[0.0, 6.55, 6.88], [-6.34, 10.91, 8.22], [0.0, 4.16, 7.87], [1.98, 6.55, 8.22], [0.0, 0.21, 7.87], [-2.18, 4.37, 9.63], [2.19, 4.37, 9.63], [-4.36, 13.08, 11.08], [-2.18, 2.19, 11.19], [0.0, 4.37, 11.09], [-2.19, 6.55, 11.19], [0.0, 6.54, 12.68], [0.0, 2.18, 12.68], [2.18, 2.18, 14.22], [0.0, 4.36, 14.22], [-2.18, 2.18, 14.22], [0.0, 0.0, 14.22], [-2.18, 4.36, 15.77], [2.18, 4.36, 15.77], [-8.72, 8.72, 17.31], [-2.18, 2.18, 17.31], [0.0, 4.36, 17.31], [2.18, 2.18, 17.31], [0.0, 6.54, 18.85], [0.0, 2.18, 18.85], [2.18, 2.18, 20.39], [0.0, 4.36, 20.39], [-2.18, 2.18, 20.39], [0.0, 0.0, 20.39], [-2.18, 4.36, 21.93], [2.18, 4.36, 21.93], [-8.72, 8.72, 23.48], [-2.18, 2.18, 23.48], [0.0, 4.36, 23.48], [2.18, 2.18, 23.48], [0.0, 6.54, 25.02], [0.0, 2.18, 25.02], [2.17, 2.18, 26.59], [0.0, 4.37, 26.54], [-2.17, 2.18, 26.59], [-4.36, 13.07, 26.53], [-2.16, 4.36, 28.07], [2.16, 4.36, 28.08], [-0.0, 0.06, 29.54], [2.06, 6.53, 29.76], [0.0, 4.27, 29.6], [-6.42, 10.88, 29.74], [0.01, 2.08, 30.87], [-4.36, 10.91, 6.88], [-1.97, 6.55, 8.22], [-4.36, 8.52, 7.87], [-2.38, 10.91, 8.22], [-4.36, 4.57, 7.87], [-6.54, 8.73, 9.63], [-2.18, 8.73, 9.63], [0.0, 8.72, 11.08], [-6.54, 6.55, 11.19], [-4.36, 8.73, 11.09], [2.17, 2.18, 11.19], [-4.36, 10.9, 12.68], [-4.36, 6.54, 12.68], [-2.18, 6.54, 14.22], [-4.36, 8.72, 14.22], [-6.54, 6.54, 14.22], [-4.36, 4.36, 14.22], [-6.54, 8.72, 15.77], [-2.18, 8.72, 15.77], [-4.36, 4.36, 17.31], [-6.54, 6.54, 17.31], [-4.36, 8.72, 17.31], [-2.18, 6.54, 17.31], [-4.36, 10.9, 18.85], [-4.36, 6.54, 18.85], [-2.18, 6.54, 20.39], [-4.36, 8.72, 20.39], [-6.54, 6.54, 20.39], [-4.36, 4.36, 20.39], [-6.54, 8.72, 21.93], [-2.18, 8.72, 21.93], [-4.36, 4.36, 23.48], [-6.54, 6.54, 23.48], [-4.36, 8.72, 23.48], [-2.18, 6.54, 23.48], [-4.36, 10.9, 25.02], [-4.36, 6.54, 25.02], [-2.19, 6.55, 26.55], [-4.36, 8.73, 26.54], [-6.53, 6.54, 26.6], [0.0, 8.72, 26.53], [-6.52, 8.69, 28.1], [-2.19, 8.76, 28.08], [-4.33, 4.47, 29.55], [-2.31, 10.85, 29.82], [-4.4, 8.58, 29.61], [-2.01, 6.59, 29.62], [-4.28, 6.37, 30.92], [-2.2, 9.1, 50.73], [-4.39, 9.82, 49.43], [-4.08, 7.23, 48.48], [-3.31, 10.9, 47.21], [-5.15, 6.16, 46.22], [-5.59, 8.62, 45.14], [-1.96, 9.35, 44.05], [-4.42, 9.79, 42.96], [-3.98, 7.33, 41.88], [-3.26, 10.96, 40.79], [-5.15, 6.16, 39.7], [-5.59, 8.62, 38.61], [-1.96, 9.35, 37.53], [-4.42, 9.82, 36.48], [-4.09, 7.28, 35.56], [-3.43, 11.12, 34.23], [-5.37, 5.92, 33.57], [-4.95, 8.52, 32.32], [-5.11, 12.01, 50.73], [1.42, 4.01, 49.43], [-6.99, 10.13, 48.48], [2.51, 5.09, 47.21], [-8.06, 9.06, 46.22], [0.22, 2.81, 45.14], [-4.86, 12.26, 44.05], [1.39, 3.98, 42.96], [-6.89, 10.23, 41.88], [2.56, 5.14, 40.79], [-8.06, 9.07, 39.7], [0.22, 2.81, 38.61], [-4.86, 12.26, 37.53], [1.42, 4.02, 36.41], [-6.85, 10.28, 35.36], [2.87, 5.12, 34.29], [-7.68, 9.24, 33.04], [0.18, 4.0, 32.24], [0.7, 6.2, 50.73], [-1.49, 6.91, 49.43], [-1.17, 4.32, 48.48], [-0.4, 8.0, 47.21], [-2.24, 3.25, 46.22], [-2.68, 5.72, 45.14], [0.95, 6.44, 44.05], [-1.52, 6.89, 42.96], [-1.08, 4.42, 41.88], [-0.35, 8.05, 40.79], [-2.24, 3.25, 39.7], [-2.68, 5.72, 38.61], [0.95, 6.44, 37.53], [-1.54, 6.8, 36.46], [-1.15, 4.28, 35.48], [-0.48, 7.67, 34.13], [-2.21, 3.09, 33.17], [-2.96, 5.62, 32.62]], "largest_force_eV_per_A": 0.032}, "notes_on_the_results": {"warnings": ["The slab of ZrCoBi carries a field, by which its levels are put 0.20 eV higher at the interface than in its middle. The values are less sure for that.", "Alone, the slab of ZrCoBi has states deep in its gap, as a face that isn't fully reconstructed does. Its bare levels, the dipole and the work may therefore be far from a real surface's, and so may the line-up where the crystals hardly bond.", "The joined cell has next to no gap in r²SCAN, so the offsets depend on how the states there are filled.", "The joined cell has rearranged, moving an atom of Cl in CaCl₂ by 1.2 Å, and another search could end elsewhere.", "The crystals have begun to react or mix, and the values include that. These atoms have lost at least half of their shortest bonds to their own crystal, and are bonded to the other: 1 Cl of CaCl₂ (from Ca to Co)."]}, "run_times": ["structure search with the learned potential PET-MAD and D3 (150 atoms): 225 s on 16 vCPUs (AMD EPYC).", "r²SCAN+rVV10 potentials and edges of a bulk crystal in our DFT code, 2 runs (3 to 6 atoms): 4 to 6 s each on 16 vCPUs (AMD EPYC).", "HSE06 band edges of a bulk crystal in our DFT code, 2 runs (3 to 6 atoms): 8 to 12 s each on 16 vCPUs (AMD EPYC, Intel Xeon).", "r²SCAN+rVV10 relaxation of a slab in our DFT code, 3 runs (54 to 150 atoms): 49 to 1,128 s each on 16 vCPUs (Intel Xeon).", "r²SCAN+rVV10 single point of a slab in our DFT code, 3 runs (54 to 150 atoms): 51 to 261 s each on 16 vCPUs (Intel Xeon)."]}